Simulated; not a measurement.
{"property": "segregation of a dopant, solute or vacancy to a planar fault", "host": "GaN", "host_structure": "wurtzite", "fault": "prismatic stacking fault on (1 1 -2 0), with a shift of 1/2[1 -1 0 1]", "guest": "B on a site of Ga, neutral", "series": ["Guests on sites of Ga at the prismatic stacking fault on (1 1 -2 0), with a shift of 1/2[1 -1 0 1] in wurtzite GaN"], "definition": "A segregation energy is that of the cell with the guest at a site, less that with it at the reference, 12.0 Å from the fault's middle. A negative one means that the fault binds the guest. The record is for this charge alone, which needn't be the stable one.", "method": "r²SCAN, with plane waves and PAW, in a fixed periodic cell of 240 sites, in which the faults lie 24 Å apart and the guest 10.4 Å from its images. The learned potential PET-MAD, which knows no charge, relaxed 24 starts, with the guest or its neighbours pushed off each site. r²SCAN relaxed every atom, from each ideal site, shaken and without symmetry. The plane waves faded out smoothly about a cutoff of 510 eV, with Gaussian smearing of 0.01 eV, and energies are taken to zero width. The k-mesh was 2×2×1, shifted off Γ. The DFT code's search for lower electronic states ran on each final structure, and included magnetic ones. HSE06 and PBEsol repeated the main sites as single points on r²SCAN's structures, at 480 and 480 eV. The structures were scaled by 1.000 for PBEsol, which brings the pure host to that functional's own volume. There is no spin–orbit coupling, and no vibration or temperature. Neighbours are listed out to 2.37 Å, or to 1.22 times the nearest one's distance if that is more.", "known_errors": "No segregation energy has been checked against a measurement. Wider or longer cells moved ten guests' energies by 0.003 eV (3%) on average, and at most by 0.019. A search with about three times the starts, and harder shakes, changed one of 32 cases drawn at random by over 0.01 eV: an interstitial H, by 0.08. None of those guests had a lone pair.", "segregation_energy_on_the_site_nearest_the_fault's_middle_eV": {"r2SCAN": -0.059, "HSE06": -0.09, "PBEsol": -0.048}, "agreement": "The methods agree on the sign. They span 0.042, or 64% of their mean size.", "lowest_site_near_the_fault": {"height_ang": 2.47, "segregation_energy_eV": {"r2SCAN": -0.28, "HSE06": -0.283, "PBEsol": -0.271}}, "sites": [{"height_ang": 0.92, "segregation_energy_eV": {"r2SCAN": -0.059, "HSE06": -0.09, "PBEsol": -0.048}, "r2SCAN": {"without_the_guest": {"neighbours_ang": "1 N at 1.914, 1 N at 1.942, 1 N at 1.960, 1 N at 2.017", "bader_charge_e": 1.65}, "neighbours_ang": "1 N at 1.634, 2 N at 1.649, 1 N at 1.735", "move_off_the_site_ang": 0.11, "bader_charge_e": 2.17, "gap_on_a_mesh_that_misses_the_band_edges_eV": 3.17}}, {"height_ang": 2.47, "segregation_energy_eV": {"r2SCAN": -0.28, "HSE06": -0.283, "PBEsol": -0.271}, "r2SCAN": {"without_the_guest": {"neighbours_ang": "1 N at 1.902, 1 N at 1.936, 1 N at 1.945, 1 N at 1.954", "bader_charge_e": 1.68}, "neighbours_ang": "1 N at 1.613, 1 N at 1.649, 1 N at 1.678, 1 N at 1.683", "move_off_the_site_ang": 0.04, "bader_charge_e": 2.21, "gap_on_a_mesh_that_misses_the_band_edges_eV": 3.17}}, {"height_ang": 4.07, "segregation_energy_eV": {"r2SCAN": -0.001}, "r2SCAN": {"without_the_guest": {"neighbours_ang": "2 N at 1.945, 2 N at 1.950", "bader_charge_e": 1.67}, "neighbours_ang": "2 N at 1.661, 1 N at 1.666, 1 N at 1.676", "move_off_the_site_ang": 0.01, "bader_charge_e": 2.19, "gap_on_a_mesh_that_misses_the_band_edges_eV": 3.17}}, {"height_ang": 5.66, "segregation_energy_eV": {"r2SCAN": -0.011}, "r2SCAN": {"without_the_guest": {"neighbours_ang": "3 N at 1.945, 1 N at 1.954", "bader_charge_e": 1.67}, "neighbours_ang": "1 N at 1.656, 2 N at 1.664, 1 N at 1.680", "move_off_the_site_ang": 0.01, "bader_charge_e": 2.19, "gap_on_a_mesh_that_misses_the_band_edges_eV": 3.17}}, {"height_ang": -10.44, "segregation_energy_eV": {"r2SCAN": 0.001}, "r2SCAN": {"without_the_guest": {"neighbours_ang": "3 N at 1.946, 1 N at 1.953", "bader_charge_e": 1.67}, "neighbours_ang": "3 N at 1.662, 1 N at 1.679", "move_off_the_site_ang": 0.01, "bader_charge_e": 2.19, "gap_on_a_mesh_that_misses_the_band_edges_eV": 3.16}}, {"height_ang": 12.03, "role": "the reference", "stands_at_eV": 0.0, "r2SCAN": {"without_the_guest": {"neighbours_ang": "3 N at 1.946, 1 N at 1.953", "bader_charge_e": 1.67}, "neighbours_ang": "3 N at 1.662, 1 N at 1.679", "move_off_the_site_ang": 0.01, "bader_charge_e": 2.19, "gap_on_a_mesh_that_misses_the_band_edges_eV": 3.16}}], "relaxation_volume_at_the_reference_from_the_cell's_pressure_r2SCAN_ang3": -13.3, "clean_fault_r2SCAN": {"energy_mJ_per_m2": 1021, "expansion_along_the_normal_ang": 0.185, "volume_for_each_site_ang3": 11.47}, "perfect_crystal_r2SCAN": {"space_group": "P6_3mc (186)", "unstrained_cell_to_which_the_indices_refer": {"a_ang": 3.184, "b_ang": 3.184, "c_ang": 5.184, "alpha": 90.0, "beta": 90.0, "gamma": 120.0}, "bulk_modulus_at_fixed_shape_and_sites_GPa": 197, "unstrained_gap_eV": 2.37}, "structures_r2SCAN": {"about": "The atoms are those nearest the guest, in Å from it, with z along the fault's normal.", "cell_ang": [[10.369, 0.0, 0.0], [0.0, 11.029, 0.0], [-2.592, 0.0, 24.063]], "at_a_height_of_0.92_ang": ["B 0.000 0.000 0.000", "N 0.559 0.853 1.276", "N -1.645 0.098 -0.014", "N 0.572 -1.548 0.065", "N 0.578 0.244 -1.618", "Ga -0.010 -1.677 -1.817", "Ga -0.006 0.062 3.037", "Ga -0.012 -2.635 1.539", "Ga 2.559 -1.689 0.008", "Ga -2.505 0.988 1.478", "Ga -2.537 -1.764 -0.011", "Ga 2.528 1.009 1.472", "Ga -0.007 2.747 1.429", "Ga -2.513 0.116 -1.824", "Ga 2.542 0.158 -1.811", "N -1.938 -1.807 -1.864", "N 3.293 0.168 -0.024", "Ga -0.006 1.053 -3.305"], "at_the_reference": ["B 0.000 0.000 0.000", "N 0.551 0.786 1.356", "N 0.551 0.786 -1.356", "N 0.551 -1.571 0.000", "N -1.679 -0.003 0.000", "Ga -2.521 0.898 1.556", "Ga -2.521 0.898 -1.556", "Ga -0.005 -0.018 3.096", "Ga -0.005 -0.019 -3.096", "Ga -2.520 -1.802 0.000", "Ga 2.539 0.889 1.540", "Ga 2.539 0.889 -1.540", "Ga -0.005 2.698 -1.534", "Ga 2.539 -1.785 0.000", "Ga -0.005 2.698 1.534", "Ga -0.005 -2.687 -1.561", "Ga -0.005 -2.687 1.561", "N 3.272 -0.004 0.000"]}, "run_times": ["r²SCAN relaxation of the perfect crystal, in the DFT code (4 atoms): 12 s on 8 vCPUs (AMD EPYC).", "a search of a boundary's structures on the learned potential PET-MAD (60 atoms): 46 s on 16 vCPUs (AMD EPYC).", "r²SCAN relaxation of a fault, with single points of it and of the perfect crystal, in the DFT code (60 atoms): 368 s on 16 vCPUs (AMD EPYC).", "a search of a guest's sites and forms on the learned potential PET-MAD (240 atoms): 95 s on 16 vCPUs (Intel Xeon).", "r²SCAN runs of the wide cell without a guest, in the DFT code, 2 runs (240 atoms): 15 to 142 s each on 16 vCPUs (AMD EPYC).", "r²SCAN relaxation and single point of a guest at one site, in the DFT code, 6 runs (240 atoms): 325 to 360 s each on 16 vCPUs (AMD EPYC).", "HSE06 single points on r²SCAN's structures, in the DFT code (240 atoms): 3,707 s on 32 vCPUs (AMD EPYC 9755).", "PBEsol search for the perfect crystal's volume, in the DFT code (4 atoms): 4 s on 8 vCPUs (AMD EPYC).", "PBEsol single points on r²SCAN's structures, in the DFT code, 3 runs (240 atoms): 279 to 407 s each on 16 vCPUs (Intel Xeon 6975P-C, Intel Xeon Platinum 8488C)."]}